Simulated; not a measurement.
{"series": "Tensile strength of grain boundaries in NiAl (CsCl type): symmetric tilt about [1-10]", "what_changes": "the tilt angle, which is 0° on (001)", "about": "These values are gathered from the members' own records, and the series may have further members that aren't given here. A pair of members is compared in the methods that have both. The methods disagree on it if two put it in opposite orders, each by more than any stated margin, and it's otherwise too close to tell if one is within that margin. Signs are counted likewise. A percentage is null where the mean size is within the margin. Agreement between methods doesn't show that they're right.", "quantities": [{"quantity": "the ideal tensile strength, in GPa", "methods_and_checks": ["Plane-wave PAW DFT in VASP 6.6.1 (our patched build, which its runs name), at 0 K, without vibrations or spin–orbit coupling. A periodic bicrystal is stretched along its boundaries' normal, with its width held at the bulk's and no shear strain, and its atoms are relaxed at each step. The strength is the highest normal stress on that path. r²SCAN, PBEsol and RPBE each have a path of their own, on their own lattice and with their own random shaking. The cell is too small for a crack or a dislocation to start locally, so this is an ideal strength, far above a real one. In our tests, other shaking and a finer k-mesh changed 15 strengths of six boundaries by a median 2%, but one by over 10% (Cu with Bi), and moved Cu's stresses before the peak by up to 9% of its strength, and Al's by about 5%. Merely rerunning an Ir boundary that rearranges changed its strength by up to 12%. Doubling the cell's narrow side lowered the strength of Mo's Σ5 (310) by 11%, and made the Σ3 (111) of Mo and W give way sooner too, but didn't change that of NiAl's Σ5 (310). A second code, our DFT code, with the unstretched cell's height and shear relaxed, gave seven r²SCAN strengths from 5% lower to 0.5% higher. Ideal strengths of grain boundaries have no lab check, as real ones fail from flaws at far lower stresses."], "members": [{"member": "71°, Σ3 (112)[1-10] symmetric tilt boundary", "r²SCAN": 25.3, "PBEsol": 23.5, "RPBE": 20.3}, {"member": "109°, Σ3 (111)[1-10] symmetric tilt boundary", "r²SCAN": 25.2, "PBEsol": 24.7, "RPBE": 20.6}], "agreement": {"margin": 1.3, "all methods": {"on_each_member's_sign": {"agree": 2, "disagree": 0}, "on_each_pair's_order": {"agree": 0, "disagree": 0, "too_close_to_tell": 1}}, "PBEsol against r²SCAN": {"on_each_member's_sign": {"agree": 2, "disagree": 0}, "on_each_pair's_order": {"agree": 0, "disagree": 0, "too_close_to_tell": 1}, "mean_difference": -1.15, "mean_absolute_difference_as_percent_of_the_mean_size": 4.6, "mean_absolute_difference_in_changes_between_members_as_percent_of_their_mean_size": null}, "RPBE against r²SCAN": {"on_each_member's_sign": {"agree": 2, "disagree": 0}, "on_each_pair's_order": {"agree": 0, "disagree": 0, "too_close_to_tell": 1}, "mean_difference": -4.8, "mean_absolute_difference_as_percent_of_the_mean_size": 19.0, "mean_absolute_difference_in_changes_between_members_as_percent_of_their_mean_size": null}}}, {"quantity": "its change from that of the perfect crystal, or of the weaker grain where they differ, in per cent", "methods_and_checks": ["Plane-wave PAW DFT in VASP 6.6.1 (our patched build, which its runs name), at 0 K, without vibrations or spin–orbit coupling. A periodic bicrystal is stretched along its boundaries' normal, with its width held at the bulk's and no shear strain, and its atoms are relaxed at each step. The strength is the highest normal stress on that path. r²SCAN, PBEsol and RPBE each have a path of their own, on their own lattice and with their own random shaking. The cell is too small for a crack or a dislocation to start locally, so this is an ideal strength, far above a real one. In our tests, other shaking and a finer k-mesh changed 15 strengths of six boundaries by a median 2%, but one by over 10% (Cu with Bi), and moved Cu's stresses before the peak by up to 9% of its strength, and Al's by about 5%. Merely rerunning an Ir boundary that rearranges changed its strength by up to 12%. Doubling the cell's narrow side lowered the strength of Mo's Σ5 (310) by 11%, and made the Σ3 (111) of Mo and W give way sooner too, but didn't change that of NiAl's Σ5 (310). A second code, our DFT code, with the unstretched cell's height and shear relaxed, gave seven r²SCAN strengths from 5% lower to 0.5% higher. Ideal strengths of grain boundaries have no lab check, as real ones fail from flaws at far lower stresses."], "members": [{"member": "71°, Σ3 (112)[1-10] symmetric tilt boundary", "r²SCAN": -14.6, "PBEsol": -16.1, "RPBE": -14.0}, {"member": "109°, Σ3 (111)[1-10] symmetric tilt boundary", "r²SCAN": -15.7, "PBEsol": -11.6, "RPBE": -12.5}], "agreement": {"margin": 10.0, "all methods": {"on_each_member's_sign": {"agree": 2, "disagree": 0}, "on_each_pair's_order": {"agree": 0, "disagree": 0, "too_close_to_tell": 1}}, "PBEsol against r²SCAN": {"on_each_member's_sign": {"agree": 2, "disagree": 0}, "on_each_pair's_order": {"agree": 0, "disagree": 0, "too_close_to_tell": 1}, "mean_difference": 1.3, "mean_absolute_difference_as_percent_of_the_mean_size": 18.5, "mean_absolute_difference_in_changes_between_members_as_percent_of_their_mean_size": null}, "RPBE against r²SCAN": {"on_each_member's_sign": {"agree": 2, "disagree": 0}, "on_each_pair's_order": {"agree": 0, "disagree": 0, "too_close_to_tell": 1}, "mean_difference": 1.9, "mean_absolute_difference_as_percent_of_the_mean_size": 12.5, "mean_absolute_difference_in_changes_between_members_as_percent_of_their_mean_size": null}}}]}